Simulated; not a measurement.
{"formula": "RbY6C2Br12", "space_group": "P-1", "property": "orbital make-up of the electronic states", "method": {"name": "r²SCAN+rVV10, with Löwdin's projections of the states", "program": "our DFT code", "known_error": "In our tests on 61 crystals, our DFT code and VASP agreed within 0.05 eV on a centre and 1 point on a share nine times in ten, but another choice of orbitals often changes a share by 10 to 60% of itself, and typically moves a centre by 0.1 eV, or by 0.3 for an early metal's d and 0.7 for a metal's p."}, "notes": ["Our DFT code projects the states on free atoms' orbitals, made orthogonal by Löwdin's method, and our own script averages over energy, so counts and shares are approximate.", "A shell's centre is the mean energy of the middle 80% of its filled states, over all its element's atoms, and its marks are the means around their 10% and 90% points. Its count includes its share of the bonds, so a formally empty shell has one too.", "Energies are from the valence-band top, and states are counted down to −17 eV. A shell may have gaps between its marks, so its centre is a mean and needn't be a level. Weight in a distant band can pull a mark far out, and the centre too.", "The shares of the highest filled and the lowest empty state are means over any states that are degenerate with them. Those within 0.3 eV can differ, since a flatter band nearby can outweigh that state.", "The rest of the states lies in shells that aren't named, such as most elements' outer s, or in no orbital, as between the atoms. Most metals' empty p shells aren't projected on, so their neighbours' counts and shares take in part of that weight.", "The d shell of Y is wide enough to take in part of the neighbours' states, so its weight in the filled states can be too high.", "These states are calculated without spin–orbit coupling, which would split Br 4p and Rb 4p.", "The remaining notes are on the crystal's structure and ground state.", "r²SCAN+rVV10 can choose the wrong magnetic order, or give one to a crystal that really has none."], "caution": "The crystal's structure or ground state is in some doubt; see the notes after the results.", "structure": {"cell": {"a": 8.703, "b": 8.743, "c": 9.238, "alpha": 70.18, "beta": 71.4, "gamma": 72.24}, "sites": [["Rb", "1a", 0, 0, 0], ["Y", "2i", 0.2199, 0.5956, 0.4771], ["Y", "2i", 0.3773, 0.5215, 0.8245], ["Y", "2i", 0.4686, 0.218, 0.5953], ["C", "2i", 0.4724, 0.506, 0.5794], ["Br", "2i", 0.055, 0.6491, 0.7836], ["Br", "2i", 0.1327, 0.281, 0.572], ["Br", "2i", 0.2153, 0.9318, 0.3541], ["Br", "2i", 0.2815, 0.5903, 0.1398], ["Br", "2i", 0.3375, 0.1926, 0.9268], ["Br", "2i", 0.4258, 0.8637, 0.7101]], "relaxed_in": "r²SCAN+rVV10", "starting_structure": "a guess, made by putting other elements into another crystal's structure, and relaxing or resizing it with learned potentials"}, "values": {"filled_shells": {"Rb 4p": {"electrons_per_atom": 6.0, "centre_eV": -12.43, "lower_mark_eV": -12.5, "upper_mark_eV": -12.4}, "Y 4d": {"electrons_per_atom": 1.9, "centre_eV": null, "lower_mark_eV": null, "upper_mark_eV": -0.6}, "C 2p": {"electrons_per_atom": 3.2, "centre_eV": null, "lower_mark_eV": null, "upper_mark_eV": -1.0}, "Br 4p": {"electrons_per_atom": 5.4, "centre_eV": -4.37, "lower_mark_eV": -5.6, "upper_mark_eV": -3.3}}, "shares_within_0.3_eV_of_the_valence_band_top_percent": {"Y 4d": 93, "Br 4p": 4, "the rest": 4}, "shares_within_0.3_eV_of_the_conduction_band_bottom_percent": {"Y 4d": 93, "Br 4p": 4, "the rest": 4}, "shares_of_the_highest_filled_state_percent": {"Y 4d": 92, "Br 4p": 4, "the rest": 4}, "shares_of_the_lowest_empty_state_percent": {"Y 4d": 93, "Br 4p": 4, "the rest": 4}}, "ground_state": {"method": "r²SCAN+rVV10", "program": "our DFT code", "energy_above_hull_meV_per_atom": 0, "magnetic_order": "antiferromagnetic"}, "notes_on_the_results": {"notes": ["Part of Y 4d lies far down, among the s bands, which pull its lower mark down to −12.3 eV, and can pull its centre too, which comes out at −4.14 eV, so neither is given as a value.", "Part of C 2p lies far down, among the s bands, which pull its lower mark down to −8.7 eV, and can pull its centre too, which comes out at −3.96 eV, so neither is given as a value.", "The highest energy at which Rb 4p holds most of the states is −12.37 eV, and the next band begins 4.75 eV above that.", "The remaining notes are on the crystal's structure and ground state.", "Each spin is spread over several atoms or lies between them. The spin density's absolute value adds up to 1.12 μB per formula unit, and the moments within atomic spheres, without their signs, to 0.38. The state that counts as parallel spins has a net moment of 1.00 μB per formula unit.", "Where a spin is spread over several atoms, as here, the gap in r²SCAN+rVV10 was typically about half of HSE06's in our tests."]}, "run_times": {"this_property": ["Our DFT code, r²SCAN+rVV10 single point with density of states (42 atoms, 36 k-points, 210-point k-mesh for the density of states, spin-polarised): 14 min on 16 vCPUs (Intel Xeon)."]}}